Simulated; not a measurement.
{"subject": "Diffusion of Ga along the coincidence interface of Cu(111) with β-Si3N4(0001)", "series": ["Solutes and the host's own atoms diffusing along the coincidence interface of Cu(111) with β-Si3N4(0001), in which the moving element changes", "Diffusion of Ga along interfaces of Cu (fcc), in which the liner or cap changes"], "method": "Plane-wave PAW r²SCAN, at a cutoff of 510 eV, with no spin–orbit coupling, zero-point energy, tunnelling or entropy. The periodic cell has 116 sites and one defect, 7.6 Å from its images. Its size is fixed, as are the atoms at its second interface, 14.0 Å away through the Cu and 11.9 Å on the other side. The perfect crystal's cell has 108 sites, and meshes that are about as dense. A learned potential proposed the defect's forms and the hops between them, some of several atoms at once, from 4.5 Å into the Cu, where heights are negative, to 1.0 Å beyond the interface. The guest wasn't tried on the sites of the Si3N4 or inside that, where it may lie lower. An optimiser of ours then relaxed on r²SCAN's forces the forms that might be lowest, and the forms and saddles of the lowest routes, aiming at 0.03 eV/Å, on 6 k-points and with a Gaussian smearing of 0.25 eV. Those runs had no spin. It passed by those of the host's hops that the potential, corrected by the case's DFT results, put about 0.3 eV or more under their route's top. Hops in which atoms pass from site to site in a ring round the cell were left out. Each relaxed hop was traced from end to end, in steps that move no atom by more than about 1 Å, so a short one may have no points but its ends and its top. No frequencies were calculated. Each energy is a single point on 42 k-points, with a search for lower electronic states, extrapolated from a smearing of 0.15 eV. There the program solves a few k-points and interpolates to the rest, and the search's trials take a coarser mesh. The other methods are such single points on r²SCAN's deciding structures, on 42 k-points, scaled to their own volume of Cu: PBEsol (480 eV, lengths × 0.9964) and RPBE (480 eV, lengths × 1.0269). Lengths, charges and moments are r²SCAN's. A route is a chain of hops that carries Ga on without end, at least partly along the named direction, and its migration barrier is its highest point over that defect's lowest form. A guest and its vacancy or extra atom travel together, within about half the cell's width, so routes on which they part are left out. Each activation energy counts from the lowest state in its own cell, so where the interface binds the mover it can have a higher one than the crystal and still carry more. An activation energy adds the cost of forming that defect from the lowest state of Ga in the same cell, with the host's atoms taken from or given to the perfect crystal.", "known_errors": "In random cases without a gap, a second search, twice as hard and on another potential, changed the easiest direction's value by 0.03 eV on average (2% of the mean value), and by over 0.1 eV in 4 of 32, and the other direction's by 0.02 eV on average (1% of the mean value), and by over 0.1 eV in 3 of 32. In tests, mostly of metals' grain boundaries, a new search in a cell of about twice the area changed the easiest direction's value by 0.15 eV on average (8% of the mean value), and by over 0.1 eV in 7 of 12, and the other direction's by 0.13 eV on average (6% of the mean value), and by over 0.1 eV in 3 of 11. One ordered boundary or interface at 0 K isn't a real one, which is more disordered and has many routes.", "lab_check": "This sort missed its lab check, of activation energies along wires' interfaces. Differences between liners or caps were off by 0.39 eV, or 128% of their measured size. Real liners and caps are often amorphous, and ours are crystals.", "clean_interface": {"method": "r²SCAN", "surface_cells_of_wire_and_partner": [9, 1], "angle_between_their_shortest_lattice_vectors_deg": 0.0, "wire_strain_percent": 0, "partner_principal_strains_percent": [-0.3, -0.3], "wire_thickness_A": 14.0, "partner_thickness_A": 11.8, "wire_atoms_in_a_full_layer": 9, "wire_atoms_added_at_the_interface": -3, "wires_outer_layers": [{"atoms": 6, "spacing_from_the_partners_first_layer_A": 1.36}], "pairs_across_the_interface": {"Cu-N": {"shortest_A": 2.0, "within_2.44_A": {"pairs_per_nm2": 12.0, "mean_A": 2.01}}, "Cu-Si": {"shortest_A": 2.43, "within_2.92_A": {"pairs_per_nm2": 12.0, "mean_A": 2.51}}}, "work_of_parting_one_layer_within_the_wire_J_m2": 2.68, "found_by": "learned potentials' searches over translations and the number of the wire's atoms, with the lowest forms relaxed in r²SCAN. The orientation and termination were chosen, and the interface was kept sharp."}, "doubts": ["Some of these results are doubtful; see the notes after them."], "in_the_perfect_crystal": [{"defect": "Ga on a site", "searched": {"PET-MAD": {"starts": 5, "forms": 1}, "r²SCAN": {"forms": 1}}, "forms": [{"form": "A", "Ga": {"neighbours_A": {"Cu": [2.55, 2.55, 2.55, 2.55, 2.55, 2.55, 2.55, 2.55, 2.55, 2.55, 2.55, 2.55]}, "next_atom_beyond_those_A": 3.59, "Voronoi_volume_A3": 11.7, "from_the_nearest_Cu_site_A": 0.0, "Bader_charge_e": 0.27}, "over_the_lowest_form_eV": {"r²SCAN": 0.0}}], "lowest_form_over_the_lowest_state_of_Ga_here_eV": {"r²SCAN": 0.0, "PBEsol": 0.0, "RPBE": 0.0}}, {"defect": "Ga in place of Cu, with one Cu vacancy", "searched": {"PET-MAD": {"starts": 20, "forms": 8, "paths": 22}, "r²SCAN": {"forms": 4, "paths": 2, "further_tops_looked_at": 4}}, "forms": [{"form": "A", "Ga": {"neighbours_A": {"Cu": [2.5, 2.5, 2.51, 2.51, 2.53, 2.54, 2.58, 2.58, 2.58, 2.58, 2.61]}, "next_atom_beyond_those_A": 3.5, "Voronoi_volume_A3": 12.6, "from_the_nearest_Cu_site_A": 0.08, "Bader_charge_e": 0.27}, "emptiest_Cu_site_before_it_was_emptied": {"neighbours_A": {"Cu": [2.53, 2.53, 2.53, 2.53, 2.53, 2.53, 2.53, 2.53, 2.53, 2.53, 2.53, 2.53]}, "next_atom_beyond_those_A": 3.58, "Voronoi_volume_A3": 11.4}, "nearest_atom_to_that_site_now_A": 2.45, "Ga_to_that_A": 2.45, "over_the_lowest_form_eV": {"r²SCAN": 0.0}}, {"form": "B", "Ga": {"neighbours_A": {"Cu": [2.54, 2.55, 2.55, 2.55, 2.55, 2.55, 2.55, 2.55, 2.55, 2.55, 2.56, 2.56]}, "next_atom_beyond_those_A": 3.57, "Voronoi_volume_A3": 11.7, "from_the_nearest_Cu_site_A": 0.02, "Bader_charge_e": 0.27}, "emptiest_Cu_site_before_it_was_emptied": {"neighbours_A": {"Cu": [2.53, 2.53, 2.53, 2.53, 2.53, 2.53, 2.53, 2.53, 2.53, 2.53, 2.53, 2.53]}, "next_atom_beyond_those_A": 3.58, "Voronoi_volume_A3": 11.4}, "nearest_atom_to_that_site_now_A": 2.48, "Ga_to_that_A": 4.37, "over_the_lowest_form_eV": {"r²SCAN": 0.13}}], "lowest_form_over_the_lowest_state_of_Ga_here_eV": {"r²SCAN": 1.04, "PBEsol": 1.13, "RPBE": 0.9}, "main_hops": [{"hop": 1, "between_forms": ["A", "A"], "atoms_that_move_A": [["Ga", 2.37]], "Ga_at_the_top": {"neighbours_A": {"Cu": [2.34, 2.34, 2.34, 2.34, 2.74, 2.74, 2.75, 2.75]}, "next_atom_beyond_those_A": 3.32, "Voronoi_volume_A3": 14.6, "Bader_charge_e": 0.36}, "top_over_its_two_ends_eV": {"r²SCAN": [0.57, 0.57]}, "top_over_the_lowest_form_eV": {"r²SCAN": 0.57}}, {"hop": 2, "between_forms": ["A", "B"], "atoms_that_move_A": [["Cu", 2.46]], "Cu_at_the_top": {"neighbours_A": {"Cu": [2.33, 2.34, 2.34, 2.34, 2.71, 2.72, 2.72, 2.74]}, "next_atom_beyond_those_A": 3.26, "Voronoi_volume_A3": 14.4, "Bader_charge_e": 0.08}, "top_over_its_two_ends_eV": {"r²SCAN": [0.83, 0.7]}, "top_over_the_lowest_form_eV": {"r²SCAN": 0.83}}], "lowest_route_in_any_direction": {"hops_in_a_repeat": 7, "repeat_A": 2.53, "highest_hop": 2, "migration_barrier_eV": {"r²SCAN": 0.83, "PBEsol": 0.84, "RPBE": 0.71}}}, {"defect": "Ga as an interstitial, or on a site beside an interstitial Cu atom", "not_calculated": "The learned potential put this defect's forms, and any routes that it found, over 1 eV above another's."}], "at_the_interface": [{"defect": "Ga on a site", "searched": {"PET-MAD": {"starts": 21, "forms": 5}, "r²SCAN": {"forms": 5}}, "forms": [{"form": "A", "Ga": {"height_A": -2.73, "neighbours_A": {"Cu": [2.5, 2.51, 2.51, 2.52, 2.53, 2.54, 2.55, 2.56, 2.56, 2.58]}, "next_atom_beyond_those_A": 3.48, "Voronoi_volume_A3": 13.3, "from_the_nearest_Cu_site_A": 0.03, "Bader_charge_e": 0.27}, "over_the_lowest_form_eV": {"r²SCAN": 0.0}}], "lowest_form_over_the_lowest_state_of_Ga_here_eV": {"r²SCAN": 0.0, "PBEsol": 0.0, "RPBE": 0.0}}, {"defect": "Ga in place of Cu, with one Cu vacancy", "searched": {"PET-MAD": {"starts": 102, "forms": 70, "paths": 260}, "r²SCAN": {"forms": 15, "paths": 10, "further_tops_looked_at": 25}}, "forms": [{"form": "A", "Ga": {"height_A": -2.6, "neighbours_A": {"Cu": [2.5, 2.52, 2.53, 2.53, 2.54, 2.56, 2.63, 2.63, 2.65]}, "next_atom_beyond_those_A": 3.26, "Voronoi_volume_A3": 15.3, "from_the_nearest_Cu_site_A": 0.16, "Bader_charge_e": 0.29}, "emptiest_Cu_site_before_it_was_emptied": {"height_A": -0.68, "neighbours_A": {"N": [2.01]}, "next_atom_beyond_those_A": 2.46, "Voronoi_volume_A3": 12.8}, "nearest_atom_to_that_site_now_A": 2.1, "Ga_to_that_A": 2.33, "over_the_lowest_form_eV": {"r²SCAN": 0.0}}, {"form": "B", "Ga": {"height_A": -0.74, "neighbours_A": {"N": [1.91]}, "next_atom_beyond_those_A": 2.42, "Voronoi_volume_A3": 13.1, "from_the_nearest_Cu_site_A": 0.22, "Bader_charge_e": 0.61}, "emptiest_Cu_site_before_it_was_emptied": {"height_A": -0.68, "neighbours_A": {"N": [2.01]}, "next_atom_beyond_those_A": 2.46, "Voronoi_volume_A3": 12.8}, "nearest_atom_to_that_site_now_A": 2.12, "Ga_to_that_A": 2.4, "over_the_lowest_form_eV": {"r²SCAN": 0.04}}, {"form": "C", "Ga": {"height_A": -2.73, "neighbours_A": {"Cu": [2.48, 2.49, 2.49, 2.51, 2.54, 2.55, 2.58, 2.6, 2.6]}, "next_atom_beyond_those_A": 3.51, "Voronoi_volume_A3": 14.8, "from_the_nearest_Cu_site_A": 0.09, "Bader_charge_e": 0.27}, "emptiest_Cu_site_before_it_was_emptied": {"height_A": -2.75, "neighbours_A": {"Cu": [2.49, 2.49, 2.51, 2.51, 2.51, 2.51, 2.51, 2.51, 2.52, 2.56]}, "next_atom_beyond_those_A": 3.47, "Voronoi_volume_A3": 13.0}, "nearest_atom_to_that_site_now_A": 2.42, "Ga_to_that_A": 2.42, "over_the_lowest_form_eV": {"r²SCAN": 0.08}}, {"form": "D", "Ga": {"height_A": -2.64, "neighbours_A": {"Cu": [2.37, 2.5, 2.5, 2.56, 2.56, 2.58, 2.58, 2.6, 2.6, 2.61, 2.62]}, "next_atom_beyond_those_A": 3.48, "Voronoi_volume_A3": 12.5, "from_the_nearest_Cu_site_A": 0.1, "Bader_charge_e": 0.24}, "emptiest_Cu_site_before_it_was_emptied": {"height_A": -0.68, "neighbours_A": {"N": [2.01]}, "next_atom_beyond_those_A": 2.46, "Voronoi_volume_A3": 12.8}, "nearest_atom_to_that_site_now_A": 2.09, "Ga_to_that_A": 3.42, "over_the_lowest_form_eV": {"r²SCAN": 0.21}}, {"form": "E", "Ga": {"height_A": -2.62, "neighbours_A": {"Cu": [2.41, 2.52, 2.52, 2.54, 2.57, 2.59, 2.6, 2.61, 2.62, 2.62, 2.63]}, "next_atom_beyond_those_A": 3.41, "Voronoi_volume_A3": 12.8, "from_the_nearest_Cu_site_A": 0.1, "Bader_charge_e": 0.26}, "emptiest_Cu_site_before_it_was_emptied": {"height_A": -0.68, "neighbours_A": {"N": [2.01]}, "next_atom_beyond_those_A": 2.46, "Voronoi_volume_A3": 12.8}, "nearest_atom_to_that_site_now_A": 2.1, "Ga_to_that_A": 4.35, "over_the_lowest_form_eV": {"r²SCAN": 0.25}}, {"form": "F", "Ga": {"height_A": -2.67, "neighbours_A": {"Cu": [2.39, 2.51, 2.52, 2.53, 2.55, 2.55, 2.56, 2.61, 2.61, 2.62]}, "next_atom_beyond_those_A": 3.48, "Voronoi_volume_A3": 13.4, "from_the_nearest_Cu_site_A": 0.06, "Bader_charge_e": 0.28}, "emptiest_Cu_site_before_it_was_emptied": {"height_A": -2.68, "neighbours_A": {"Cu": [2.41, 2.51, 2.51, 2.53, 2.54, 2.55, 2.55, 2.56, 2.56, 2.56, 2.56]}, "next_atom_beyond_those_A": 3.48, "Voronoi_volume_A3": 12.3}, "nearest_atom_to_that_site_now_A": 2.39, "Ga_to_that_A": 2.51, "over_the_lowest_form_eV": {"r²SCAN": 0.44}}, {"form": "G", "Ga": {"height_A": -2.66, "neighbours_A": {"Cu": [2.41, 2.54, 2.54, 2.56, 2.56, 2.56, 2.56, 2.57, 2.58, 2.61]}, "next_atom_beyond_those_A": 3.46, "Voronoi_volume_A3": 13.5, "from_the_nearest_Cu_site_A": 0.03, "Bader_charge_e": 0.27}, "emptiest_Cu_site_before_it_was_emptied": {"height_A": -2.68, "neighbours_A": {"Cu": [2.41, 2.51, 2.51, 2.53, 2.54, 2.55, 2.55, 2.56, 2.56, 2.56, 2.56]}, "next_atom_beyond_those_A": 3.48, "Voronoi_volume_A3": 12.3}, "nearest_atom_to_that_site_now_A": 2.35, "Ga_to_that_A": 2.57, "over_the_lowest_form_eV": {"r²SCAN": 0.5}}], "lowest_form_over_the_lowest_state_of_Ga_here_eV": {"r²SCAN": 0.69, "PBEsol": 0.77, "RPBE": 0.53}, "main_hops": [{"hop": 1, "between_forms": ["F", "G"], "atoms_that_move_A": [["Ga", 2.52]], "Ga_at_the_top": {"height_A": -2.71, "neighbours_A": {"Cu": [2.32, 2.33, 2.4, 2.41, 2.63, 2.63, 2.72, 2.79]}, "next_atom_beyond_those_A": 3.15, "Voronoi_volume_A3": 14.4, "Bader_charge_e": 0.32}, "top_over_its_two_ends_eV": {"r²SCAN": [0.37, 0.31]}, "top_over_the_lowest_form_eV": {"r²SCAN": 0.81}}, {"hop": 2, "between_forms": ["one that isn't listed", "one that isn't listed"], "atoms_that_move_A": [["Cu", 2.55]], "Cu_at_the_top": {"height_A": -2.57, "neighbours_A": {"Ga": [2.36], "Cu": [2.4, 2.41, 2.57, 2.74, 2.89, 2.97]}, "next_atom_beyond_those_A": 3.09, "Voronoi_volume_A3": 16.2, "Bader_charge_e": 0.08}, "top_over_the_lowest_form_eV": {"r²SCAN": 0.87}}, {"hop": 3, "between_forms": ["D", "one that isn't listed"], "atoms_that_move_A": [["Cu", 2.71]], "Cu_at_the_top": {"height_A": -0.56, "neighbours_A": {"N": [2.32, 2.69, 2.69], "Cu": [2.39, 2.41, 2.43, 2.64, 2.75], "Si": [2.94]}, "next_atom_beyond_those_A": 3.13, "Voronoi_volume_A3": 14.6, "Bader_charge_e": 0.36}, "top_over_the_lowest_form_eV": {"r²SCAN": 0.94}}, {"hop": 4, "between_forms": ["one that isn't listed", "G"], "atoms_that_move_A": [["Cu", 2.49]], "Cu_at_the_top": {"height_A": -2.55, "neighbours_A": {"Cu": [2.34, 2.42, 2.42, 2.57, 2.73, 2.89, 2.96]}, "next_atom_beyond_those_A": 3.04, "Voronoi_volume_A3": 16.1, "Bader_charge_e": 0.11}, "top_over_the_lowest_form_eV": {"r²SCAN": 0.97}}, {"hop": 5, "between_forms": ["D", "E"], "atoms_that_move_A": [["Cu", 2.71]], "Cu_at_the_top": {"height_A": -0.53, "neighbours_A": {"N": [2.35, 2.64, 2.66], "Cu": [2.4, 2.42, 2.42, 2.74, 2.8], "Si": [2.93]}, "next_atom_beyond_those_A": 3.13, "Voronoi_volume_A3": 14.7, "Bader_charge_e": 0.38}, "top_over_its_two_ends_eV": {"r²SCAN": [0.76, 0.73]}, "top_over_the_lowest_form_eV": {"r²SCAN": 0.98}}], "lowest_route_along_[-101]": {"hops_in_a_repeat": 17, "repeat_A": {"[-101]": 3.79, "[1-21]": 6.57}, "highest_hop": 5, "migration_barrier_eV": {"r²SCAN": 0.98, "PBEsol": 1.05, "RPBE": 0.96}}, "lowest_route_along_[1-21]": {"hops_in_a_repeat": 17, "repeat_A": {"[-101]": 3.79, "[1-21]": 6.57}, "highest_hop": 5, "migration_barrier_eV": {"r²SCAN": 0.98, "PBEsol": 1.05, "RPBE": 0.96}}}, {"defect": "Ga as an interstitial, or on a site beside an interstitial Cu atom", "searched": {"PET-MAD": {"starts": 180, "forms": 44, "paths": 600}, "r²SCAN": {"forms": 18, "paths": 10, "further_tops_looked_at": 25}}, "forms": [{"form": "A", "Ga": {"height_A": -0.73, "neighbours_A": {"N": [2.01]}, "next_atom_beyond_those_A": 2.46, "Voronoi_volume_A3": 12.5, "from_the_nearest_Cu_site_A": 0.09, "Bader_charge_e": 0.52}, "Cu_atom_farthest_off_a_site": {"height_A": -1.19, "neighbours_A": {"N": [1.95], "Cu": [2.31, 2.32, 2.36], "Si": [2.57, 2.66]}, "next_atom_beyond_those_A": 2.68, "Voronoi_volume_A3": 12.7, "from_the_nearest_Cu_site_A": 2.08}, "Ga_to_that_A": 3.82, "host_atoms_well_off_their_sites": 1, "over_the_lowest_form_eV": {"r²SCAN": 0.0}}, {"form": "B", "Ga": {"height_A": -2.74, "neighbours_A": {"Cu": [2.51, 2.52, 2.54, 2.55, 2.55, 2.56, 2.57, 2.58, 2.61, 2.61, 2.67]}, "next_atom_beyond_those_A": 3.46, "Voronoi_volume_A3": 13.0, "from_the_nearest_Cu_site_A": 0.09, "Bader_charge_e": 0.26}, "Cu_atom_farthest_off_a_site": {"height_A": -1.2, "neighbours_A": {"N": [2.02], "Cu": [2.25, 2.32, 2.5, 2.57, 2.67], "Si": [2.26], "Ga": [2.67]}, "next_atom_beyond_those_A": 2.86, "Voronoi_volume_A3": 12.1, "from_the_nearest_Cu_site_A": 1.86}, "Ga_to_that_A": 2.67, "host_atoms_well_off_their_sites": 1, "over_the_lowest_form_eV": {"r²SCAN": 0.01}}, {"form": "C", "Ga": {"height_A": -2.74, "neighbours_A": {"Cu": [2.51, 2.52, 2.52, 2.53, 2.55, 2.55, 2.56, 2.56, 2.57, 2.58, 2.6, 2.61]}, "next_atom_beyond_those_A": 3.59, "Voronoi_volume_A3": 11.8, "from_the_nearest_Cu_site_A": 0.04, "Bader_charge_e": 0.23}, "Cu_atom_farthest_off_a_site": {"height_A": -1.17, "neighbours_A": {"N": [1.94], "Cu": [2.32, 2.33, 2.33, 2.72, 2.73, 2.74], "Si": [2.62, 2.62, 2.64]}, "next_atom_beyond_those_A": 3.25, "Voronoi_volume_A3": 12.6, "from_the_nearest_Cu_site_A": 2.12}, "Ga_to_that_A": 4.17, "host_atoms_well_off_their_sites": 1, "over_the_lowest_form_eV": {"r²SCAN": 0.05}}, {"form": "D", "Ga": {"height_A": -2.7, "neighbours_A": {"Cu": [2.44, 2.5, 2.54, 2.54, 2.55, 2.55, 2.56, 2.57, 2.59, 2.6, 2.67]}, "next_atom_beyond_those_A": 3.45, "Voronoi_volume_A3": 12.6, "from_the_nearest_Cu_site_A": 0.08, "Bader_charge_e": 0.29}, "Cu_atom_farthest_off_a_site": {"height_A": -1.21, "neighbours_A": {"N": [2.0], "Cu": [2.25, 2.31, 2.53, 2.6, 2.62, 2.66], "Si": [2.28]}, "next_atom_beyond_those_A": 2.93, "Voronoi_volume_A3": 12.2, "from_the_nearest_Cu_site_A": 1.89}, "Ga_to_that_A": 3.58, "host_atoms_well_off_their_sites": 1, "over_the_lowest_form_eV": {"r²SCAN": 0.08}}, {"form": "E", "Ga": {"height_A": -1.3, "neighbours_A": {"N": [1.96], "Cu": [2.29, 2.29, 2.29]}, "next_atom_beyond_those_A": 2.75, "Voronoi_volume_A3": 12.8, "from_the_nearest_Cu_site_A": 2.04, "Bader_charge_e": 0.62}, "over_the_lowest_form_eV": {"r²SCAN": 0.57}}, {"form": "F", "Ga": {"height_A": -0.83, "neighbours_A": {"N": [1.87]}, "next_atom_beyond_those_A": 2.35, "Voronoi_volume_A3": 13.9, "from_the_nearest_Cu_site_A": 0.61, "Bader_charge_e": 0.73}, "Cu_atom_farthest_off_a_site": {"height_A": -1.18, "neighbours_A": {"N": [2.07], "Cu": [2.26, 2.41, 2.49, 2.59], "Si": [2.26]}, "next_atom_beyond_those_A": 2.73, "Voronoi_volume_A3": 13.2, "from_the_nearest_Cu_site_A": 1.87}, "Ga_to_that_A": 3.46, "host_atoms_well_off_their_sites": 2, "over_the_lowest_form_eV": {"r²SCAN": 1.31}}], "lowest_form_over_the_lowest_state_of_Ga_here_eV": {"r²SCAN": 0.62, "PBEsol": 0.63, "RPBE": 0.32}, "main_hops": [{"hop": 1, "between_forms": ["E", "A"], "atoms_that_move_A": [["Cu", 3.94], ["Ga", 3.74]], "Ga_at_the_top": {"height_A": -1.17, "neighbours_A": {"Cu": [2.24, 2.3, 2.38, 2.38, 2.45, 2.5], "Si": [2.3]}, "next_atom_beyond_those_A": 2.97, "Voronoi_volume_A3": 12.6, "Bader_charge_e": 0.11}, "top_over_its_two_ends_eV": {"r²SCAN": [1.05, 1.63]}, "top_over_the_lowest_form_eV": {"r²SCAN": 1.63}}, {"hop": 2, "between_forms": ["F", "A"], "atoms_that_move_A": [["Cu", 2.84], ["Cu", 2.16], ["Cu", 0.82]], "Cu_at_the_top": {"height_A": -0.76, "neighbours_A": {"Cu": [2.37, 2.38, 2.53, 2.55, 2.56, 2.61, 2.91], "N": [2.61, 2.85], "Ga": [2.7]}, "next_atom_beyond_those_A": 3.07, "Voronoi_volume_A3": 14.1, "Bader_charge_e": 0.21}, "top_over_its_two_ends_eV": {"r²SCAN": [0.4, 1.71]}, "top_over_the_lowest_form_eV": {"r²SCAN": 1.71}}], "lowest_route_along_[-101]": {"hops_in_a_repeat": 5, "repeat_A": {"[-101]": 3.79, "[1-21]": 6.57}, "highest_hop": 2, "migration_barrier_eV": {"r²SCAN": 1.71, "PBEsol": 1.97, "RPBE": 1.31}}, "lowest_route_along_[1-21]": {"hops_in_a_repeat": 5, "repeat_A": {"[-101]": 3.79, "[1-21]": 6.57}, "highest_hop": 2, "migration_barrier_eV": {"r²SCAN": 1.71, "PBEsol": 1.97, "RPBE": 1.31}}}], "result": {"in the perfect crystal": {"carried_in_r²SCAN_by": "Ga in place of Cu, with one Cu vacancy", "activation_energy_eV": {"r²SCAN": 1.87, "PBEsol": 1.97, "RPBE": 1.61}}, "along [-101]": {"carried_in_r²SCAN_by": "Ga in place of Cu, with one Cu vacancy", "activation_energy_eV": {"r²SCAN": 1.66, "PBEsol": 1.82, "RPBE": 1.49}}, "along [1-21]": {"carried_in_r²SCAN_by": "Ga in place of Cu, with one Cu vacancy", "activation_energy_eV": {"r²SCAN": 1.66, "PBEsol": 1.82, "RPBE": 1.49}}, "segregation_energy_eV_negative_if_bound": {"r²SCAN": -0.15, "PBEsol": -0.17, "RPBE": -0.15}, "easiest_top_over_the_lowest_state_in_the_perfect_crystal_eV": {"r²SCAN": 1.51, "PBEsol": 1.64, "RPBE": 1.34}, "easiest_direction_less_the_perfect_crystal_eV": {"r²SCAN": -0.21, "PBEsol": -0.15, "RPBE": -0.13}, "agreement": "The methods agree on the sign. In r²SCAN, PBEsol and RPBE the activation energy is lower along the interface. They span 0.08 eV, or 38% of the largest.", "with_the_segregation_energy_counted": {"about": "That difference plus the segregation energy is the change in the activation energy of the flux of Ga, while it's dilute and in equilibrium with the perfect crystal. A strongly bound one soon fills its sites, and then gains less.", "easiest_direction_less_the_perfect_crystal_eV": {"r²SCAN": -0.36, "PBEsol": -0.33, "RPBE": -0.28}, "agreement": "The methods agree on the sign. In r²SCAN, PBEsol and RPBE that flux has a lower activation energy along the interface. They span 0.08 eV, or 22% of the largest."}, "log10_rates": {"about": "The common logarithm of (kT/h) exp(−E/kT), per second, with that activation energy as E. The prefactor is assumed, and entropies and correlation are left out, so it may be off by a few powers of ten.", "at_100_C": {"easiest direction": {"r²SCAN": -9.5, "PBEsol": -11.7, "RPBE": -7.2, "spread": 4.5}, "perfect crystal": {"r²SCAN": -12.4, "PBEsol": -13.7, "RPBE": -8.9, "spread": 4.8}}, "at_400_C": {"easiest direction": {"r²SCAN": 0.7, "PBEsol": -0.5, "RPBE": 2.0, "spread": 2.5}, "perfect crystal": {"r²SCAN": -0.9, "PBEsol": -1.6, "RPBE": 1.1, "spread": 2.7}}}}, "structures": {"of": "Ga in place of Cu, with one Cu vacancy, at the interface, relaxed in r²SCAN", "cell_A": [[7.5849, 0.0, 0.0], [-3.7924, 6.5687, 0.0], [0.0, 0.0, 25.8632]], "interface_at_z_A": 12.93, "symbols": "Si Si Si N N N N Si Si Si N N N N Cu Cu Cu Cu Cu Cu Cu Cu Cu Si Si Si N N N N Si Si Si N N N N Si Si Si N N N N Si Si Si N N N N Si Si Si N N N N Si Si Si N N N N Cu Cu Cu Cu Cu Cu Cu Cu Cu Cu Cu Cu Cu Cu Cu Cu Cu Cu Cu Cu Cu Cu Cu Cu Cu Cu Cu Cu Cu Cu Cu Cu Cu Cu Cu Cu Cu Cu Cu Cu Cu Cu Cu Cu Cu Cu Cu Cu Cu Ga", "lowest_form_A": [[0.22, 2.67, 22.4], [1.38, 5.42, 22.4], [-1.58, 5.06, 22.4], [0.01, 4.39, 22.44], [6.22, 1.98, 22.35], [2.78, 4.4, 22.35], [2.4, 0.21, 22.35], [3.6, 3.95, 23.8], [2.38, 1.15, 23.8], [5.42, 1.49, 23.8], [3.8, 2.2, 23.8], [-2.41, 4.61, 23.84], [1.02, 2.18, 23.84], [1.41, 6.37, 23.84], [2.53, 3.04, 25.83], [1.3, 5.21, 25.47], [3.7, 0.68, 25.83], [5.16, 2.87, 25.83], [3.75, 5.14, 25.85], [6.37, 0.77, 25.85], [0.07, 2.86, 25.47], [-1.35, 5.09, 25.47], [1.28, 0.68, 25.85], [0.21, 2.63, 13.61], [1.38, 5.47, 13.64], [-1.63, 5.02, 13.6], [0.01, 4.37, 13.46], [6.17, 2.05, 13.67], [2.76, 4.5, 13.67], [2.42, 0.18, 13.61], [3.57, 3.95, 15.06], [2.4, 1.16, 15.06], [5.34, 1.54, 15.09], [3.76, 2.22, 15.0], [-2.4, 4.6, 15.11], [1.0, 2.18, 15.1], [1.34, 6.4, 15.13], [0.19, 2.67, 16.55], [1.38, 5.42, 16.56], [-1.58, 5.08, 16.55], [-0.0, 4.39, 16.52], [6.19, 1.97, 16.55], [2.79, 4.42, 16.55], [2.38, 0.24, 16.54], [3.59, 3.92, 18.0], [2.4, 1.17, 17.99], [5.37, 1.52, 18.01], [3.79, 2.2, 17.99], [-2.41, 4.62, 18.01], [1.0, 2.18, 18.0], [1.4, 6.36, 18.02], [0.2, 2.68, 19.47], [1.39, 5.42, 19.47], [-1.58, 5.07, 19.47], [0.0, 4.39, 19.47], [6.2, 1.97, 19.46], [2.79, 4.41, 19.46], [2.38, 0.23, 19.45], [3.6, 3.92, 20.91], [2.41, 1.17, 20.9], [5.38, 1.51, 20.91], [3.8, 2.2, 20.93], [-2.4, 4.62, 20.92], [1.01, 2.19, 20.92], [1.41, 6.36, 20.93], [3.8, 2.19, 1.99], [2.5, 4.41, 1.97], [1.27, 6.56, 1.95], [-1.21, 2.21, 1.97], [-2.5, 4.38, 1.95], [0.01, 0.0, 2.01], [1.27, 2.2, 1.95], [0.01, 4.38, 1.67], [-1.25, 6.52, 1.97], [5.08, 1.46, 4.02], [3.8, 3.66, 4.02], [2.53, 5.84, 4.04], [0.02, 1.47, 4.04], [-1.24, 3.66, 3.99], [-2.51, 5.83, 4.03], [2.53, 1.45, 4.02], [1.26, 3.66, 3.98], [0.02, 5.82, 3.99], [0.02, 2.92, 6.08], [-1.25, 5.1, 6.08], [1.27, 0.72, 6.09], [2.54, 2.92, 6.07], [1.27, 5.1, 6.09], [3.81, 0.72, 6.07], [5.08, 2.92, 6.07], [3.81, 5.11, 6.09], [6.34, 0.73, 6.09], [1.28, 2.17, 8.13], [0.01, 4.37, 8.15], [2.54, -0.01, 8.15], [3.82, 2.18, 8.12], [2.56, 4.38, 8.15], [5.08, 0.0, 8.13], [6.33, 2.17, 8.15], [-2.52, 4.38, 8.14], [0.02, -0.01, 8.18], [2.58, 1.45, 10.19], [0.03, 5.81, 10.18], [5.05, 1.45, 10.22], [3.83, 3.63, 10.22], [2.53, 5.82, 10.25], [0.01, 1.47, 10.24], [-1.25, 3.66, 10.19], [-2.49, 5.83, 10.27], [6.26, 0.64, 12.26], [5.13, 3.0, 12.25], [3.91, 5.1, 12.25], [1.22, 0.97, 12.23], [3.81, 0.6, 12.23], [1.3, 3.61, 10.33]], "top_of_the_easiest_route_A": [[0.22, 2.67, 22.4], [1.38, 5.42, 22.4], [-1.58, 5.06, 22.4], [0.01, 4.39, 22.44], [6.22, 1.98, 22.35], [2.78, 4.4, 22.35], [2.4, 0.21, 22.35], [3.6, 3.95, 23.8], [2.38, 1.15, 23.8], [5.42, 1.49, 23.8], [3.8, 2.2, 23.8], [-2.41, 4.61, 23.84], [1.02, 2.18, 23.84], [1.41, 6.37, 23.84], [2.53, 3.04, 25.83], [1.3, 5.21, 25.47], [3.7, 0.68, 25.83], [5.16, 2.87, 25.83], [3.75, 5.14, 25.85], [6.37, 0.77, 25.85], [0.07, 2.86, 25.47], [-1.35, 5.09, 25.47], [1.28, 0.68, 25.85], [0.21, 2.67, 13.6], [1.38, 5.48, 13.62], [-1.62, 5.15, 13.6], [-0.02, 4.42, 13.43], [6.23, 1.95, 13.62], [2.72, 4.38, 13.65], [2.47, 0.25, 13.67], [3.6, 3.93, 15.07], [2.41, 1.2, 15.07], [5.41, 1.52, 15.07], [3.82, 2.22, 14.97], [-2.4, 4.63, 15.09], [1.02, 2.23, 15.1], [1.39, 6.37, 15.12], [0.2, 2.69, 16.55], [1.39, 5.42, 16.56], [-1.58, 5.1, 16.54], [-0.0, 4.4, 16.52], [6.21, 1.97, 16.55], [2.8, 4.41, 16.54], [2.39, 0.26, 16.55], [3.6, 3.92, 18.0], [2.41, 1.18, 18.0], [5.38, 1.52, 18.0], [3.8, 2.21, 17.99], [-2.4, 4.64, 18.0], [1.01, 2.2, 18.01], [1.42, 6.36, 18.01], [0.2, 2.68, 19.47], [1.39, 5.42, 19.47], [-1.58, 5.08, 19.46], [0.0, 4.39, 19.47], [6.21, 1.97, 19.46], [2.8, 4.41, 19.45], [2.39, 0.24, 19.45], [3.6, 3.92, 20.91], [2.41, 1.17, 20.91], [5.38, 1.51, 20.91], [3.8, 2.2, 20.93], [-2.4, 4.62, 20.92], [1.01, 2.19, 20.92], [1.41, 6.36, 20.92], [3.8, 2.18, 1.99], [2.5, 4.4, 1.97], [1.26, 6.55, 1.95], [-1.22, 2.2, 1.97], [-2.51, 4.37, 1.95], [0.01, -0.0, 2.01], [1.27, 2.19, 1.95], [0.01, 4.37, 1.67], [-1.26, 6.52, 1.97], [5.06, 1.44, 4.02], [3.79, 3.64, 4.02], [2.52, 5.82, 4.04], [0.0, 1.45, 4.04], [-1.25, 3.65, 4.0], [-2.52, 5.81, 4.03], [2.53, 1.43, 4.02], [1.25, 3.64, 3.98], [0.0, 5.8, 3.99], [-0.0, 2.9, 6.08], [-1.27, 5.08, 6.09], [1.25, 0.7, 6.08], [2.52, 2.89, 6.07], [1.25, 5.08, 6.08], [3.79, 0.69, 6.08], [5.06, 2.9, 6.08], [3.79, 5.09, 6.09], [6.32, 0.7, 6.1], [1.26, 2.13, 8.12], [-0.04, 4.35, 8.15], [2.51, -0.02, 8.18], [3.79, 2.15, 8.12], [2.54, 4.33, 8.13], [5.05, -0.04, 8.14], [6.33, 2.16, 8.17], [-2.54, 4.34, 8.17], [-0.01, -0.04, 8.17], [2.56, 1.44, 10.26], [1.18, 3.59, 10.11], [-0.03, 5.8, 10.22], [5.07, 1.4, 10.17], [3.79, 3.53, 10.26], [0.02, 1.44, 10.25], [-1.31, 3.61, 10.26], [-2.51, 5.78, 10.26], [2.2, 3.07, 12.21], [6.29, 0.54, 12.26], [4.23, 1.79, 12.4], [4.05, 4.96, 12.26], [1.25, 0.82, 12.27], [2.48, 5.72, 10.31]]}, "notes_on_the_results": {"doubts": ["For Ga as an interstitial, or on a site beside an interstitial Cu atom, at the interface: its highest hop along [-101] moves 3 atoms at once, by 5.8 Å in all, in a cell only 7.6 Å wide, so its barrier may depend on that width.", "For Ga as an interstitial, or on a site beside an interstitial Cu atom, at the interface: its highest hop along [1-21] moves 3 atoms at once, by 5.8 Å in all, in a cell only 7.6 Å wide, so its barrier may depend on that width."]}, "run_times": ["search for forms and paths on the learned potential PET-MAD, 23 runs (107 to 117 atoms): 1 to 2,228 s each on 8 vCPUs (AMD EPYC, AMD EPYC 9755, Intel Xeon).", "search for forms and paths on the learned potential PET-MAD, 3 runs (115 to 117 atoms): 39 to 4,078 s each on 16 vCPUs (AMD EPYC, AMD EPYC 9755, Intel Xeon).", "force constants on the learned potential PET-MAD, from which DFT's optimiser starts, 21 runs (115 to 117 atoms): 36 to 359 s each on 8 vCPUs (AMD EPYC, AMD EPYC 9755, Intel Xeon).", "r²SCAN relaxations of forms, paths and saddles in the DFT code, 27 runs (115 to 117 atoms): 15 to 323 s each on one H100.", "r²SCAN single point, with a search for lower electronic states, in the DFT code, 27 runs (107 to 117 atoms): 29 to 51 s each on one H100.", "PBEsol stresses of the perfect crystal, for its lattice, in the DFT code (1 atoms): 4 s on 16 vCPUs (AMD EPYC).", "PBEsol single point, with a search for lower electronic states, in the DFT code, 12 runs (107 to 117 atoms): 20 to 26 s each on one H100.", "RPBE stresses of the perfect crystal, for its lattice, in the DFT code (1 atoms): 5 s on 16 vCPUs (AMD EPYC).", "RPBE single point, with a search for lower electronic states, in the DFT code, 12 runs (107 to 117 atoms): 19 to 41 s each on one H100.", "r²SCAN single point, with a search for lower electronic states, in the DFT code (116 atoms): 39 s on one H200.", "PBEsol single point, with a search for lower electronic states, in the DFT code (116 atoms): 24 s on one H200.", "RPBE single point, with a search for lower electronic states, in the DFT code (116 atoms): 19 s on one H200.", "r²SCAN relaxations of forms, paths and saddles in the DFT code, 7 runs (107 to 108 atoms): 190 to 528 s each on 8 vCPUs (AMD EPYC 9755)."]}